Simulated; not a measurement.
{"formula": "MgP2", "space_group": "P4_32_12", "property": "Bader charges", "method": {"name": "r²SCAN, with Bader's analysis of the density", "program": "our DFT code", "known_error": "In our tests on over 100 crystals, our DFT code's and VASP's mean charges of an element differed by 0.01 e in the median, and by about 0.3 e at most, in perchlorates, where our DFT code's match a calculation with all the electrons."}, "notes": ["A Bader charge is not an oxidation state: in a salt it's usually smaller, and in an alloy it also counts how the atoms share the space.", "Our own script averages the atoms' charges, and gives any maximum of the density on a bond between two like atoms of a non-metal or metalloid to those atoms.", "The remaining notes are on the crystal's structure and ground state.", "The gap in r²SCAN is typically 20 to 30% too narrow, by our tests."], "structure": {"cell": {"a": 5.31, "c": 19.639}, "sites": [["Mg", "8b", 0.1256, 0.3535, 0.1991], ["P", "8b", 0.0191, 0.0225, 0.6272], ["P", "8b", 0.196, 0.7199, 0.436]], "relaxed_in": "r²SCAN", "starting_structure": "a guess, made by putting other elements into another crystal's structure, and relaxing or resizing it with learned potentials"}, "values": {"mean_charges_e": {"Mg": 1.61, "P": -0.8}, "mean_basin_volumes_Å3": {"Mg": 7.3, "P": 30.9}}, "ground_state": {"method": "r²SCAN", "program": "our DFT code", "energy_above_hull_meV_per_atom": 60, "magnetic_order": "none"}, "run_times": {"this_property": ["Our DFT code, r²SCAN single point with Bader charges (24 atoms, 72 k-points): 34 s on 4 vCPUs (AMD EPYC)."]}}